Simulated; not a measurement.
{"series": "Adsorption of AlCl3 on metals with adsorbed O", "what_changes": "the metal, with its usual cover of O", "about": "These values are gathered from the members' own records, and the series may have further members that aren't given here. A pair of members is compared in the methods that have both. The methods disagree on it if two put it in opposite orders, each by more than any stated margin, and it's otherwise too close to tell if one is within that margin. Signs are counted likewise. A percentage is null where the mean size is within the margin. Agreement between methods doesn't show that they're right.", "quantities": [{"quantity": "adsorption energy, in eV", "methods_and_checks": ["Plane-wave PAW DFT, with one adsorbate in a periodic slab's cell. A learned potential proposed the poses, r²SCAN+rVV10 relaxed the best, and the other functionals took its lowest structure, which they relaxed again on metals and left as it was elsewhere, so another form may be lower in them. Each value is for the lowest structure found in which the adsorbate stays whole, counted from the clean slab and the free adsorbate, and is negative for binding. A member that reacted in every start, or in effect in its lowest structure, is missing. Reactions weren't searched for and no barrier was calculated, so a member with no remark on a lower product may be only metastable too. Members can also differ in their cell, as each one's coverage shows, and unlike surfaces in their slab's thickness and in how fully they're ended."], "members": [{"member": "Mo(110), with half a layer of O in threefold hollows (2×1)", "note": "0.9 per nm²; Al bonded to the surface's O at 1.78 Å; counted from the monomer, though its vapour can be largely dimers; the search also met a lower product of a reaction, at -2.97 eV in r²SCAN+rVV10; its class is unchecked against measurements", "r²SCAN+rVV10": -2.22, "rev-vdW-DF2": -1.94, "vdW-DF2": -1.67}, {"member": "Ru(0001), with a quarter layer of O in hcp hollows (2×2)", "note": "1.0 per nm²; Al bonded to the surface's O at 1.79 Å; counted from the monomer, though its vapour can be largely dimers; its class is unchecked against measurements", "r²SCAN+rVV10": -2.55, "rev-vdW-DF2": -2.2, "vdW-DF2": -1.96}, {"member": "W(110), with half a layer of O in threefold hollows (2×1)", "note": "0.9 per nm²; Al bonded to the surface's O at 1.80 Å; counted from the monomer, though its vapour can be largely dimers; the search also met a lower product of a reaction, at -2.56 eV in r²SCAN+rVV10; its class is unchecked against measurements", "r²SCAN+rVV10": -1.95, "rev-vdW-DF2": -1.67, "vdW-DF2": -1.42}, {"member": "Ir(111), with a quarter layer of O in fcc hollows (2×2)", "note": "1.0 per nm²; Al bonded to the surface's O at 1.80 Å; counted from the monomer, though its vapour can be largely dimers; its class is unchecked against measurements", "r²SCAN+rVV10": -2.33, "rev-vdW-DF2": -2.0, "vdW-DF2": -1.66}, {"member": "Pt(111), with a quarter layer of O in fcc hollows (2×2)", "note": "0.9 per nm²; Al bonded to the surface's O at 1.80 Å; counted from the monomer, though its vapour can be largely dimers; its class is unchecked against measurements", "r²SCAN+rVV10": -2.09, "rev-vdW-DF2": -1.77, "vdW-DF2": -1.56}], "agreement": {"margin": 0.05, "all methods": {"on_each_member's_sign": {"agree": 5, "disagree": 0}, "on_each_pair's_order": {"agree": 9, "disagree": 0, "too_close_to_tell": 1}}, "rev-vdW-DF2 against r²SCAN+rVV10": {"on_each_member's_sign": {"agree": 5, "disagree": 0}, "on_each_pair's_order": {"agree": 10, "disagree": 0}, "mean_difference": 0.312, "mean_absolute_difference_as_percent_of_the_mean_size": 14.0, "mean_absolute_difference_in_changes_between_members_as_percent_of_their_mean_size": 13.2}, "vdW-DF2 against r²SCAN+rVV10": {"on_each_member's_sign": {"agree": 5, "disagree": 0}, "on_each_pair's_order": {"agree": 9, "disagree": 0, "too_close_to_tell": 1}, "mean_difference": 0.574, "mean_absolute_difference_as_percent_of_the_mean_size": 25.8, "mean_absolute_difference_in_changes_between_members_as_percent_of_their_mean_size": 23.6}}}]}